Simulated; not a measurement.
{"film": "amorphous Ga–Zn oxide (Ga:Zn = 5:1)", "defect": "one added F", "series": "Added F atoms in amorphous Ga–Zn oxide (Ga:Zn = 5:1), from site to site", "method": "Plane-wave PAW DFT in our DFT code, at the one k-point (¼, ¼, ¼) and at the film's own fixed lattice. r²SCAN found the structures, with the middle of a smooth cutoff at 330 eV in the searches and then at 540 eV. HSE06, DD-PBE0 and HISS are single points at those structures, at 510 eV. DD-PBE0 has 1/ε∞ = 0.309 of exact exchange, by the film's calculated ε∞, and HISS is a double range-separated hybrid. An even number of electrons was relaxed without spin, and then tested for a lower magnetic state in r²SCAN, but not in the hybrids. \"HSE06, relaxed\" is no single point, but has each structure converged again in HSE06. At each charge DFT relaxed starting structures about the site. Where a first round of those gave a form of the wanted sort, with an even number of electrons, a learned potential proposed more. The lowest form of that sort was taken, which needn't be the lowest in the cell. Where hops were searched, it then settled, step by step, into any lower minimum that it reaches with its charge kept, either over less than 0.2 eV or, if that minimum is no hop away, by a way no higher than its lowest hop. The film wasn't annealed about it. Only the ion F⁻ was searched, between the film's atoms or in the place of an O that it pushes out. The first starts lay within about 3.5 Å of the chosen O, and were followed wherever they relaxed to. A hop moves the defect by over 1.5 Å, or changes which anions are bonded to each other. It keeps its charge all the way, and in r²SCAN has a barrier back of at least 0.15 eV. Ways on which the charge leaves for a band weren't aimed at, and don't count. A move of under 2.5 Å counts only if the ion both loses a metal and gains one. Changing places with an O was hardly searched. A hop may only cross the void that it's in, and leaving that can take several times as much, so the lowest doesn't show how mobile it is. A hop's barrier is r²SCAN's highest saddle over the start, with no zero-point energy or correction for images. Where it has several, those within 0.1 eV of that one were tested too, and some lower ones, as where its prefactor is large. Its rate adds the waiting time over any of them that lengthens the wait by a quarter or more in some method. An untested one may still be the slowest. A rate is along that one way, and counts no time in any minimum but the start. A hop's end may fall further. A single hop may be undone, so these aren't the activation energies of diffusion. Climbing-image nudged elastic bands (NEBs) ran towards the likeliest neighbouring minima. A saddle was sought at each hump, and any that converged was relaxed down both sides, until saddles, or NEBs with no hump, joined the two ends, or a few rounds had run. The lowest hops found are given, with each sort of end in turn. Rates are from harmonic transition-state theory with quantum modes and no thermal expansion, times Skodje and Truhlar's tunnelling factor for a parabolic barrier. A prefactor is one saddle's rate divided by exp(−barrier/kT), so it includes the zero-point energy, which the barrier leaves out. Every method's rate has r²SCAN's prefactor, in which any other mode within 15 cm⁻¹ of zero counts as 15. The modes are the whole cell's, at the lower cutoff. Structures and charges are r²SCAN's. A way that was still unjoined after a few rounds of NEBs was dropped, unless those put it under every joined hop, in which case more were run. In, Ga and Zn count as bonded to O, F or N within 2.65, 2.35 and 2.5 Å, and to Cl within 0.35 more. Two anions are bonded within 2.1 Å, or 2.3 with Cl. A metal's count of O leaves out an added O₂. Its bond to O is broken or made if it passes that length by 0.15 Å on both sides.", "film's_making": "The film is modelled by 8 cubic, periodic and stoichiometric cells of 174 atoms, with no surface and no hydrogen of their own. A learned potential cooled each from a melt, at 10 K/ps from 1,900 to 700 K, at no pressure. r²SCAN relaxed the cells to zero pressure, though a cube keeps a shear stress of about 1 GPa, and aged them: it put a vacancy (neutral, and +2) or a proton at each O, or a hydride beside each metal atom, relaxed, undid that and relaxed again, and kept any form that was over 0.04 eV lower with no O–O or metal–metal bond. A wider search can still find lower ones. A sputtered or ALD film isn't made so, and its structure may differ.", "known_errors": "At 14 sites of seven such defects in two compositions, r²SCAN's search was repeated with about twice the starts and paths. Two, of F and Cl in an O's place, found lower starts and hadn't ended. Of the others' 14 lowest barriers, eight stayed within 0.05 eV, and six fell, by 3 to 23%, so a lower hop is often missed. Converged again in cells four times as large, in r²SCAN at the lower cutoff, 13 barriers moved by 0.06 eV (root mean square; 4% of their mean), and one of them by about 20%. Another, which moves 26 atoms, didn't converge there. At the same structures, 94 r²SCAN barriers, none of them O₂'s, differed in VASP by 0.05 eV (root mean square; 4% of their mean), and the oxide ion's by 9%. Against the RPA at the same structures, 131 barriers of F, Cl, N₂ and the oxide ion differed by 8% in r²SCAN, 4% in HSE06, 5% in DD-PBE0 and 14% in HISS (root mean squares, over their mean of 1.3 eV). These defects' prefactors weren't tested, and nor was the harmonic approximation.", "lab_check": "We know of no measured barrier or rate that is surely this defect's, so these values are unchecked.", "cell": {"atoms": "Ga60 Zn12 O102", "side_Å": 12.83, "film's_density_g/cm³": 5.2}, "site": "cell 5, site 72, an O that was chosen at random, apart from its cell's others", "charges": [{"charge": "−1", "start": {"it_is": "a fluoride ion", "its_anions": [{"atom": "F", "its_metals_(and_how_many_O_each_has)": "Ga at 2.09 Å (4 O), Ga at 2.10 Å (4 O), Ga at 2.23 Å (4 O), Ga at 2.30 Å (5 O)", "Bader_charge_e": -0.82}]}, "search": "21 relaxations at neighbouring places, 27 NEBs and 29 saddles, some of which may be the same", "hops": [{"hop": "F moves to another place", "its_move_Å": 2.95, "its_metals": {"kept": "Ga", "lost": "Ga3", "gained": "Ga"}, "saddles_on_the_way": 1, "film's_change": {"furthest_move": "F by 2.95 Å", "move_over_0.5_Å": "1 F and 2 O", "bonds_broken": "1 Ga–O and 1 Zn–O", "bonds_made": "2 Zn–O"}, "saddle": {"its_unstable_mode_moves_most": "F", "its_anions": [{"atom": "F", "its_metals_(and_how_many_O_each_has)": "Ga at 1.86 Å (4 O)", "Bader_charge_e": -0.79}], "atoms_within_3.5_Å_of_the_moving_F_xyz": "F 0.00 0.00 0.00; Ga -0.47 1.73 -0.50; O -2.10 0.61 -1.08; Ga -2.30 -0.67 0.46; O -1.25 -2.23 0.17; O 0.91 2.31 0.66; O 1.12 -1.32 1.91; Ga 0.49 -2.60 0.71; Ga 0.85 -1.35 -2.34; O -1.84 -0.65 2.35; O -0.36 -0.06 -3.04; O 1.30 -2.63 -0.95; Ga -0.16 -0.62 3.01; O 2.12 0.39 -2.23; O 0.52 2.58 -1.90; Ga 0.58 2.40 2.45; O -1.74 3.02 -0.12", "imaginary_wavenumber_cm⁻¹": 113}, "end": {"it_is": "a fluoride ion", "its_anions": [{"atom": "F", "its_metals_(and_how_many_O_each_has)": "Ga at 1.83 Å (4 O), Ga at 2.34 Å (4 O)", "Bader_charge_e": -0.78}]}, "end_over_the_start_eV": {"r²SCAN": -0.06, "HSE06": -0.13, "DD-PBE0": -0.16, "HISS": -0.22, "HSE06, relaxed": -0.13}, "barrier_eV": {"r²SCAN": 0.66, "HSE06": 0.65, "DD-PBE0": 0.66, "HISS": 0.73, "HSE06, relaxed": 0.65}, "barrier's_range_across_methods": {"eV": 0.08, "percent_of_their_mean": 12}, "zero-point_change_eV": -0.01, "rates": {"100 °C": {"prefactor_THz": 3.8, "log10_of_the_rate_per_second": {"r²SCAN": 3.6, "HSE06": 3.8, "DD-PBE0": 3.7, "HISS": 2.7, "HSE06, relaxed": 3.8}, "range_in_decades": 1.1}, "250 °C": {"prefactor_THz": 3.7, "log10_of_the_rate_per_second": {"r²SCAN": 6.2, "HSE06": 6.3, "DD-PBE0": 6.2, "HISS": 5.6, "HSE06, relaxed": 6.3}, "range_in_decades": 0.8}, "400 °C": {"prefactor_THz": 3.7, "log10_of_the_rate_per_second": {"r²SCAN": 7.6, "HSE06": 7.7, "DD-PBE0": 7.6, "HISS": 7.1, "HSE06, relaxed": 7.7}, "range_in_decades": 0.6}}}, {"hop": "F moves to another place", "its_move_Å": 3.78, "its_metals": {"kept": "none", "lost": "Ga4", "gained": "GaZn"}, "saddles_on_the_way": 1, "film's_change": {"furthest_move": "F by 3.78 Å", "move_over_0.5_Å": "1 F and 1 O", "bonds_broken": "1 Ga–O", "bonds_made": "1 Ga–O"}, "saddle": {"its_unstable_mode_moves_most": "F", "its_anions": [{"atom": "F", "its_metals_(and_how_many_O_each_has)": "Zn at 1.89 Å (3 O)", "Bader_charge_e": -0.82}], "atoms_within_3.5_Å_of_the_moving_F_xyz": "F 0.00 0.00 0.00; Zn -1.13 1.02 -1.12; Ga 2.14 -0.45 1.02; O 0.70 -1.08 2.05; O 2.21 -0.71 -0.84; O 0.39 1.78 -2.03; Ga 1.13 -2.07 -1.43; O -2.66 -0.12 -0.85; Ga 1.91 0.77 -1.94; O -0.56 -2.05 -2.10; O -1.70 -2.32 0.80; Ga 0.00 -2.66 1.41; O 2.47 1.32 1.34; Ga 0.07 0.21 3.16; O -0.34 1.94 2.53; Ga -2.98 -0.95 0.74; O -1.90 2.62 -0.25; O 1.02 -3.20 -0.02; O -2.84 0.48 1.89", "imaginary_wavenumber_cm⁻¹": 79}, "end": {"it_is": "a fluoride ion", "its_anions": [{"atom": "F", "its_metals_(and_how_many_O_each_has)": "Zn at 1.94 Å (3 O), Ga at 2.16 Å (4 O)", "Bader_charge_e": -0.8}]}, "end_over_the_start_eV": {"r²SCAN": 0.66, "HSE06": 0.61, "DD-PBE0": 0.6, "HISS": 0.56, "HSE06, relaxed": 0.59}, "barrier_eV": {"r²SCAN": 0.85, "HSE06": 0.78, "DD-PBE0": 0.75, "HISS": 0.68, "HSE06, relaxed": 0.78}, "barrier's_range_across_methods": {"eV": 0.17, "percent_of_their_mean": 21}, "zero-point_change_eV": 0.03, "rates": {"100 °C": {"prefactor_THz": 3.3, "log10_of_the_rate_per_second": {"r²SCAN": 1.1, "HSE06": 2.0, "DD-PBE0": 2.3, "HISS": 3.3, "HSE06, relaxed": 2.0}, "range_in_decades": 2.2}, "250 °C": {"prefactor_THz": 4.1, "log10_of_the_rate_per_second": {"r²SCAN": 4.4, "HSE06": 5.1, "DD-PBE0": 5.3, "HISS": 6.0, "HSE06, relaxed": 5.1}, "range_in_decades": 1.6}, "400 °C": {"prefactor_THz": 4.6, "log10_of_the_rate_per_second": {"r²SCAN": 6.3, "HSE06": 6.8, "DD-PBE0": 7.0, "HISS": 7.5, "HSE06, relaxed": 6.8}, "range_in_decades": 1.2}}}], "barriers_of_the_other_hops_that_were_found,_in_r²SCAN_at_the_lower_cutoff_eV": [1.49, 2.14]}], "note_on_the_runs": "A run of rough relaxations has up to four, with the time of all and the steps of the longest.", "run_times": ["rough r²SCAN relaxations of a search, in our DFT code, 6 runs (175 atoms): 257 to 1,333 s each on 4 vCPUs (AMD EPYC, Intel Xeon).", "rough r²SCAN bands, with their saddles and descents, in our DFT code, 27 runs (175 atoms): 323 to 4,823 s each on 4 vCPUs (AMD EPYC, AMD EPYC 9755, Intel Xeon).", "r²SCAN saddle search and single point, in our DFT code, 2 runs (175 atoms): 224 to 398 s each on 8 vCPUs (AMD EPYC, AMD EPYC 9755).", "single points in HSE06, DD-PBE0, HISS, with the search for lower states, in our DFT code, 4 runs (175 atoms): 39 to 48 s each on one H100.", "HSE06 saddle search and single point, in our DFT code, 2 runs (175 atoms): 25 to 31 s each on one H100.", "r²SCAN relaxation and single point, in our DFT code, 2 runs (175 atoms): 198 to 243 s each on 8 vCPUs (AMD EPYC 9755).", "HSE06 relaxation and single point, in our DFT code, 2 runs (175 atoms): 22 to 23 s each on one H100.", "the whole cell's rough r²SCAN force constants, by finite differences, in our DFT code, 3 runs (175 atoms): 207 to 209 s each on one H100."]}